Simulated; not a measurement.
{"formula": "LiEuBS3", "space_group": "Pnma", "property": "orbital make-up of the electronic states", "method": {"name": "r²SCAN, with Löwdin's projections of the states", "program": "our DFT code", "known_error": "In our tests on 61 crystals, our DFT code and VASP agreed within 0.05 eV on a centre and 1 point on a share nine times in ten, but another choice of orbitals often changes a share by 10 to 60% of itself, and typically moves a centre by 0.1 eV, or by 0.3 for an early metal's d and 0.7 for a metal's p."}, "notes": ["Our DFT code projects the states on free atoms' orbitals, made orthogonal by Löwdin's method, and our own script averages over energy, so counts and shares are approximate.", "A shell's centre is the mean energy of the middle 80% of its filled states, over all its element's atoms, and its marks are the means around their 10% and 90% points. Its count includes its share of the bonds, so a formally empty shell has one too.", "Energies are from the valence-band top, and states are counted down to −12 eV, or −17 for Eu 5d, B 2p and S 3p. A shell may have gaps between its marks, so its centre is a mean and needn't be a level. Weight in a distant band can pull a mark far out, and the centre too.", "The shares of the highest filled and the lowest empty state are means over any states that are degenerate with them. Those within 0.3 eV can differ, since a flatter band nearby can outweigh that state.", "The rest of the states lies in shells that aren't named, such as most elements' outer s, or in no orbital, as between the atoms. Most metals' empty p shells aren't projected on, so their neighbours' counts and shares take in part of that weight.", "The d shell of Eu is wide enough to take in part of the neighbours' states, so its weight in the filled states can be too high.", "These states are calculated without spin–orbit coupling, which would split Eu 4f.", "The remaining notes are on the crystal's structure and ground state.", "r²SCAN can make the volume of a compound of divalent Eu 5% too small.", "r²SCAN puts europium's filled 4f states too high, so the real gap may be much wider than r²SCAN's.", "r²SCAN can choose the wrong magnetic order, or give one to a crystal that really has none."], "caution": "The crystal's structure or ground state is in some doubt; see the notes after the results.", "structure": {"cell": {"a": 7.407, "b": 9.043, "c": 6.922}, "sites": [["Li", "4a", 0, 0, 0], ["Eu", "4c", 0.1427, 0.25, 0.4685], ["B", "4c", 0.2168, 0.25, 0.0398], ["S", "4c", 0.0231, 0.25, 0.8745], ["S", "8d", 0.1912, 0.5778, 0.6364]], "relaxed_in": "r²SCAN", "starting_structure": "a guess, made by putting other elements into another crystal's structure, and relaxing or resizing it with learned potentials"}, "values": {"filled_shells": {"Eu 5d": {"electrons_per_atom": 1.4, "centre_eV": null, "lower_mark_eV": null, "upper_mark_eV": -2.7}, "Eu 4f": {"electrons_per_atom": 6.9, "centre_eV": -0.11, "lower_mark_eV": -0.2, "upper_mark_eV": 0.0}, "B 2p": {"electrons_per_atom": 2.3, "centre_eV": null, "lower_mark_eV": null, "upper_mark_eV": -4.3}, "S 3p": {"electrons_per_atom": 4.6, "centre_eV": -4.15, "lower_mark_eV": -6.9, "upper_mark_eV": -2.6}}, "shares_within_0.3_eV_of_the_valence_band_top_percent": {"Eu 4f": 97, "S 3p": 1, "B 2p": 1, "Eu 5d": 1}, "shares_within_0.3_eV_of_the_conduction_band_bottom_percent": {"B 2p": 34, "Eu 5d": 28, "Eu 4f": 15, "S 3p": 15, "the rest": 8}, "shares_of_the_highest_filled_state_percent": {"Eu 4f": 98, "S 3p": 1}, "shares_of_the_lowest_empty_state_percent": {"B 2p": 34, "Eu 5d": 26, "Eu 4f": 25, "S 3p": 9, "the rest": 5}, "other_spins_edge_below_the_valence_band_top_eV": 2.07, "other_spins_edge_above_the_conduction_band_bottom_eV": 0.22, "top_and_bottom_have_opposite_spins": false}, "ground_state": {"method": "r²SCAN", "program": "our DFT code", "energy_above_hull_meV_per_atom": 13, "magnetic_order": "ferromagnetic"}, "notes_on_the_results": {"notes": ["Part of Eu 5d lies far down, among the s bands, which pull its lower mark down to −14.6 eV, and can pull its centre too, which comes out at −5.82 eV, so neither is given as a value.", "Part of B 2p lies far down, among the s bands, which pull its lower mark down to −14.1 eV, and can pull its centre too, which comes out at −8.01 eV, so neither is given as a value.", "The remaining notes are on the crystal's structure and ground state.", "Learned potentials relaxed some other structures of this formula and put them higher, and DFT didn't calculate them, so one may still be lower."]}, "run_times": {"this_property": ["Our DFT code, r²SCAN single point with density of states (24 atoms, 80 k-points, 384-point k-mesh for the density of states, spin-polarised): 2.8 min on 16 vCPUs (Intel Xeon)."]}}